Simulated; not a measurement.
{"series": "Local modes of S_O–O_i(0) across hosts", "what_changes": "the host", "about": "These values are gathered from the members' own records, and the series may have further members that aren't given here. A pair of members is compared in the methods that have both. The methods disagree on it if two put it in opposite orders, each by more than any stated margin, and it's otherwise too close to tell if one is within that margin. Signs are counted likewise. A percentage is null where the mean size is within the margin. Agreement between methods doesn't show that they're right.", "quantities": [{"quantity": "the harmonic wavenumber of the highest local vibrational mode of the defect's light atoms and their neighbours, in cm⁻¹", "methods_and_checks": ["Plane-wave PAW DFT in VASP, by finite displacements, in cells of 64 to 224 sites. Each method relaxes the defect itself, on one fixed lattice. A mode counts as local only outside the host's phonon bands, so a defect with none may still vibrate faster than one whose mode lies in a gap between them. Another method's value is for the mode that is highest in r²SCAN, though it may not be that method's own highest. It's r²SCAN's value times their ratio, which may be from a smaller cell or fewer k-points. A small v is a vacancy. For modes of heavier atoms, r²SCAN passed a check against 45 measured lines in semiconductors, with none in an oxide. It found no mode for one. Its harmonic values of the rest were 2.0% off on average and 9% at worst, and its changes between defects in one host were 8% off, with the right sign in 269 of the 270 that were over 3%. HSE06 was about 2% off, and PBEsol and RPBE 3 to 4% too low."], "members": [{"member": "α-quartz SiO₂", "note": "In r²SCAN it lies in the gap between the host's phonon bands, from 861 to 1062 cm⁻¹. The light atom with the largest share is O (61%), which is nearest to Si at 1.63 Å and S at 1.69 Å.", "r²SCAN": 954.0, "HSE06": 978.0, "PBEsol": 926.0, "RPBE": 915.0}, {"member": "β-Ga₂O₃", "note": "In r²SCAN it lies 28% above the host's phonon bands. The light atom with the largest share is O (69%), which is nearest to S at 1.55 Å and Ga at 1.97 Å.", "r²SCAN": 1039.0, "HSE06": 1067.0, "PBEsol": 1013.0, "RPBE": 1013.0}], "agreement": {"margin": 10.0, "all methods": {"on_each_member's_sign": {"agree": 2, "disagree": 0}, "on_each_pair's_order": {"agree": 1, "disagree": 0}}, "HSE06 against r²SCAN": {"on_each_member's_sign": {"agree": 2, "disagree": 0}, "on_each_pair's_order": {"agree": 1, "disagree": 0}, "mean_difference": 26.0, "mean_absolute_difference_as_percent_of_the_mean_size": 2.6, "mean_absolute_difference_in_changes_between_members_as_percent_of_their_mean_size": 4.7}, "PBEsol against r²SCAN": {"on_each_member's_sign": {"agree": 2, "disagree": 0}, "on_each_pair's_order": {"agree": 1, "disagree": 0}, "mean_difference": -27.0, "mean_absolute_difference_as_percent_of_the_mean_size": 2.7, "mean_absolute_difference_in_changes_between_members_as_percent_of_their_mean_size": 2.4}, "RPBE against r²SCAN": {"on_each_member's_sign": {"agree": 2, "disagree": 0}, "on_each_pair's_order": {"agree": 1, "disagree": 0}, "mean_difference": -32.5, "mean_absolute_difference_as_percent_of_the_mean_size": 3.3, "mean_absolute_difference_in_changes_between_members_as_percent_of_their_mean_size": 15.3}}}]}